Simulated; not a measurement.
{"formula": "Cu15Ta3Nb2S20", "space_group": "P-42m", "property": "Bader charges", "method": {"name": "r²SCAN, with Bader's analysis of the density", "program": "our DFT code", "known_error": "In our tests on over 100 crystals, our DFT code's and VASP's mean charges of an element differed by 0.01 e in the median, and by about 0.3 e at most, in perchlorates, where our DFT code's match a calculation with all the electrons."}, "notes": ["A Bader charge is not an oxidation state: in a salt it's usually smaller, and in an alloy it also counts how the atoms share the space.", "Our own script averages the atoms' charges, and gives any maximum of the density on a bond between two like atoms of a non-metal or metalloid to those atoms.", "The values leave out spin–orbit coupling.", "The remaining notes are on the crystal's structure and ground state.", "r²SCAN puts Cu's and Ag's filled d levels too high, so such a compound's gap is typically 0.6 to 1.1 eV too narrow, and can close."], "values": {"mean_charges_e": {"Cu": 0.48, "Ta": 1.86, "Nb": 1.72, "S": -0.81}, "mean_basin_volumes_Å3": {"Cu": 14.2, "Ta": 12.9, "Nb": 12.7, "S": 27.5}}, "structure": {"cell": {"a": 5.49, "c": 27.449}, "sites": [["Cu", "1a", 0, 0, 0], ["Cu", "2f", 0.5, 0, 0.5], ["Cu", "2g", 0, 0, 0.1996], ["Cu", "2g", 0, 0, 0.3999], ["Cu", "4m", 0, 0.5, 0.0999], ["Cu", "4m", 0, 0.5, 0.2999], ["Ta", "1c", 0, 0, 0.5], ["Ta", "2g", 0, 0, 0.2998], ["Nb", "2g", 0, 0, 0.0999], ["S", "4n", 0.2431, 0.2431, 0.0513], ["S", "4n", 0.2425, 0.2425, 0.2513], ["S", "4n", 0.2425, 0.2425, 0.4515], ["S", "4n", 0.2425, 0.2425, 0.6516], ["S", "4n", 0.243, 0.243, 0.8515]], "relaxed_in": "r²SCAN", "starting_structure": "a guess, made by putting other elements into another crystal's structure, and relaxing or resizing it with learned potentials"}, "ground_state": {"method": "r²SCAN", "program": "our DFT code", "energy_above_hull_meV_per_atom": 0, "magnetic_order": "none"}, "run_times": {"this_property": ["Our DFT code, r²SCAN single point with Bader charges (40 atoms, 50 k-points): 66 s on 16 vCPUs (AMD EPYC)."]}}